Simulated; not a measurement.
{"formula": "Sr4V2O9", "space_group": "P-3c1", "property": "orbital make-up of the electronic states", "method": {"name": "r²SCAN, with Löwdin's projections of the states", "program": "our DFT code", "known_error": "In our tests on 61 crystals, our DFT code and VASP agreed within 0.05 eV on a centre and 1 point on a share nine times in ten, but another choice of orbitals often changes a share by 10 to 60% of itself, and typically moves a centre by 0.1 eV, or by 0.3 for an early metal's d and 0.7 for a metal's p."}, "notes": ["Our DFT code projects the states on free atoms' orbitals, made orthogonal by Löwdin's method, and our own script averages over energy, so counts and shares are approximate.", "A shell's centre is the mean energy of the middle 80% of its filled states, over all its element's atoms, and its marks are the means around their 10% and 90% points. Its count includes its share of the bonds, so a formally empty shell has one too.", "What a shell has below the lowest energy that is counted, as in the 2s bands of N, O and F, is left out, so its count can be short.", "Energies are from the valence-band top, and states are counted down to −12 eV. A shell may have gaps between its marks, so its centre is a mean and needn't be a level. Weight in a distant band can pull a mark far out, and the centre too.", "The shares of the highest filled and the lowest empty state are means over any states that are degenerate with them. Those within 0.3 eV can differ, since a flatter band nearby can outweigh that state.", "The rest of the states lies in shells that aren't named, such as most elements' outer s, or in no orbital, as between the atoms. Most metals' empty p shells aren't projected on, so their neighbours' counts and shares take in part of that weight.", "The empty d shell of Sr is projected on for the shares, and not for the counts.", "The d shell of Sr is wide enough to take in part of the neighbours' states, so its weight in the filled states can be too high.", "The remaining notes are on the crystal's structure and ground state.", "In our tests on thirteen oxides of pentavalent V, the gap in r²SCAN was from 13% narrower than the measured one to 30% wider, and more often wider."], "values": {"filled_shells": {"V 3d": {"electrons_per_atom": 2.8, "centre_eV": -3.64, "lower_mark_eV": -4.2, "upper_mark_eV": -2.3}, "O 2p": {"electrons_per_atom": 5.0, "centre_eV": -2.32, "lower_mark_eV": -4.0, "upper_mark_eV": -0.5}}, "shares_within_0.3_eV_of_the_valence_band_top_percent": {"O 2p": 92, "Sr 4d": 4, "V 3d": 1, "the rest": 3}, "shares_within_0.3_eV_of_the_conduction_band_bottom_percent": {"V 3d": 74, "O 2p": 19, "Sr 4d": 4, "the rest": 2}, "shares_of_the_highest_filled_state_percent": {"O 2p": 96, "Sr 4d": 1, "the rest": 3}, "shares_of_the_lowest_empty_state_percent": {"V 3d": 76, "O 2p": 17, "Sr 4d": 4, "the rest": 3}}, "structure": {"cell": {"a": 5.773, "c": 14.731}, "sites": [["Sr", "4d", "1/3", "2/3", 0.035], ["Sr", "4d", "1/3", "2/3", 0.2995], ["V", "4c", 0, 0, 0.1499], ["O", "6f", 0.243, 0, 0.25], ["O", "12g", 0.0472, 0.2957, 0.9062]], "relaxed_in": "r²SCAN", "starting_structure": "a guess, made by putting other elements into a known structure and scaling its cell"}, "ground_state": {"method": "r²SCAN", "program": "our DFT code", "energy_above_hull_meV_per_atom": 233, "magnetic_order": "none"}, "run_times": {"this_property": ["Our DFT code, r²SCAN single point with density of states, 2 runs (30 atoms, 75 k-points, 484-point k-mesh for the density of states): 32 to 34 s each on 16 vCPUs (AMD EPYC).", "Of these, the runs added for the analysis of the shells (methods run: r²SCAN) used 8.5 vCPU-minutes.", "Of these, the runs added for the analysis of the band edges (methods run: r²SCAN) used 9.1 vCPU-minutes.", "A calculation may also rest on runs that weren't added for it."]}}